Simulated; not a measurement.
{"series": "Pairs of Zn on a site of Al with a defect on a site of Al in wurtzite AlN, at the charge -2", "what_changes": "the partner", "about": "These values are gathered from the members' own records, and the series may have further members that aren't given here. A pair of members is compared in the methods that have both. The methods disagree on it if two put it in opposite orders, each by more than any stated margin, and it's otherwise too close to tell if one is within that margin. Signs are counted likewise. A percentage is null where the mean size is within the margin. Agreement between methods doesn't show that they're right.", "quantities": [{"quantity": "the relaxation volume with the Fermi level tied to the valence band's edge, in Å³", "methods_and_checks": ["Plane-wave PAW DFT, from supercells' stresses, with each method on its own lattice. Against measurements, and as a share of their mean size, HSE06 missed the volumes of 12 dopants in Si, Ge, GaAs and diamond by 20% on average, the pressure shifts of 16 levels in Si, Ge, GaAs and InP by 19%, and the traceless dipoles of 6 defects in Si and diamond by 26%, with every clear sign right. Most of those levels' shifts are largely the band's own. No other host was checked, and so no oxide or nitride."], "members": [{"member": "Be on a site of Al", "note": "In the search this pair lay above its separated parts at every Fermi level, so it isn't bound, and would last only while they can't move.", "HSE06": 0.7, "DD-r²SCAN": 0.8, "r²SCAN": 0.4}, {"member": "Ge on a site of Al", "note": "In the search this pair lay above its separated parts at every Fermi level, so it isn't bound, and would last only while they can't move.", "HSE06": 13.7, "DD-r²SCAN": 13.5, "r²SCAN": 13.5}, {"member": "Li on a site of Al", "note": "In the search this pair lay above its separated parts at every Fermi level, so it isn't bound, and would last only while they can't move.", "HSE06": 8.2, "DD-r²SCAN": 8.0, "r²SCAN": 7.5}, {"member": "a vacancy of Al", "note": "In the search this pair lay above its separated parts at every Fermi level, so it isn't bound, and would last only while they can't move.", "HSE06": 8.9, "DD-r²SCAN": 8.7, "r²SCAN": 8.0}], "agreement": {"margin": 0.7, "all methods": {"on_each_member's_sign": {"agree": 3, "disagree": 0, "too_close_to_tell": 1}, "on_each_pair's_order": {"agree": 5, "disagree": 0, "too_close_to_tell": 1}}, "DD-r²SCAN against HSE06": {"on_each_member's_sign": {"agree": 3, "disagree": 0, "too_close_to_tell": 1}, "on_each_pair's_order": {"agree": 5, "disagree": 0, "too_close_to_tell": 1}, "mean_difference": -0.125, "mean_absolute_difference_as_percent_of_the_mean_size": 2.2, "mean_absolute_difference_in_changes_between_members_as_percent_of_their_mean_size": 2.3}, "r²SCAN against HSE06": {"on_each_member's_sign": {"agree": 3, "disagree": 0, "too_close_to_tell": 1}, "on_each_pair's_order": {"agree": 5, "disagree": 0, "too_close_to_tell": 1}, "mean_difference": -0.525, "mean_absolute_difference_as_percent_of_the_mean_size": 6.7, "mean_absolute_difference_in_changes_between_members_as_percent_of_their_mean_size": 6.3}}}]}